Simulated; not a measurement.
{"property": "how strain changes a point defect's energies", "host": "silicon", "formula": "Si", "defect": "Te on a site of Si paired with Zn on a site of Si", "symbol": "Te_Si–Zn_Si", "method": "Plane-wave PAW DFT, in a supercell of 256 sites with one k-point away from Γ, Gaussian smearing of 0.01 eV and no symmetry, at 0 K and without vibrations, dispersion or spin–orbit coupling. Each charge starts from its own lowest site, structure and spin, which a search of many sites, rebonded shapes and random moves had found in r²SCAN and HSE06, without strain and with an older build. HSE06 relaxed the atoms to 0.005 eV/Å without strain, and to 0.01 at each strain of the series. DD-r²SCAN and r²SCAN each moved the atoms again, without strain. Each method has its own lattice and elastic constants, and its cutoff's middle is 390 eV in HSE06, 450 eV in DD-r²SCAN and 450 eV in r²SCAN. DD-r²SCAN is a dielectric-dependent global hybrid on r²SCAN, whose 8.5% of exact exchange is the inverse of r²SCAN's optical permittivity. G₀W₀ gives only the slope of the host's gap, on r²SCAN's orbitals and lattice and among 6×6×6 k-points, and warned that its gap or screening isn't converged. Each relaxed cell was searched for lower electronic states, with an open shell's net spin held. A strained one starts from the unstrained structure and magnetic order, so another form may come lower under strain. Dipoles come from the stress less the perfect supercell's, averaged over the defect's own symmetry. Charged formation energies have Kumagai and Oba's correction, with r²SCAN's static permittivity and its slope in the strain. Their dipoles take the band edge's own slope, in place of the program's estimated offset.", "known_error": "Against measurements, and as a share of their mean size, HSE06 missed the volumes of 12 dopants in Si, Ge, GaAs and diamond by 20% on average, the pressure shifts of 16 levels in Si, Ge, GaAs and InP by 19%, and the traceless dipoles of 6 defects in Si and diamond by 26%, with every clear sign right. Most of those levels' shifts are largely the band's own. No other host was checked, and so no oxide or nitride.", "definitions": "Strain and stress are positive in tension. The conventional cell's a lies along x and its b in the plane of x and y, and tensors are listed as xx, yy, zz, yz, xz and xy. The elastic dipole is minus the formation energy's slope in the strain, with the atoms' chemical potentials fixed. The relaxation volume is that energy's slope in the pressure, where 1 Å³ is 6.24 meV/GPa. It's the crystal's change of volume at a fixed number of sites. An atom's listed neighbours are only its nearest, and may leave out bonds that are over about a tenth longer. A charged defect's values depend on where its electrons go, and have the Fermi level tied to the valence band's top unless they name the conduction band. Where a strain splits either edge, dipoles and slopes take its mean, while the series takes the highest valence state and the lowest conduction one. Under biaxial strain the crystal is a film on the named plane with a free face, and under uniaxial stress a bar along the named direction with free sides, both by linear elasticity. Slopes are for the printed orientation under each equivalent plane or direction. The series takes at each sign the one that lowers the energy most, as if the defect could turn. Each charge is oriented and turned by itself, so the difference of two charges' printed slopes needn't be a level's.", "notes": [], "host_crystal": {"space_group": "Fd-3m", "a_b_c_Å": {"HSE06": [5.439, 5.439, 5.439], "DD-r²SCAN": [5.438, 5.438, 5.438], "r²SCAN": [5.444, 5.444, 5.444]}, "volume_per_atom_Å3": {"HSE06": 20.11, "DD-r²SCAN": 20.1, "r²SCAN": 20.17}, "bulk_modulus_GPa": {"HSE06": 98, "DD-r²SCAN": 99, "r²SCAN": 97}, "elastic_constants_in_HSE06_GPa": {"C11": 169, "C12": 63, "C44": 81}, "band_gap_eV": {"HSE06": 1.14, "DD-r²SCAN": 1.13, "r²SCAN": 0.77}, "gap_under_pressure_meV_per_GPa": {"HSE06": -17.8, "DD-r²SCAN": -17.0, "r²SCAN": -17.7, "G₀W₀": -15.4}, "dipole_to_add_per_unit_charge_for_the_conduction_band_in_HSE06_eV": [-1.7, -1.7, -1.7, 0.0, 0.0, 0.0]}, "states": [{"charge": 1, "net_spin_μB": 1, "structure_in_HSE06": {"point_group_within_0.04_Å": "m", "in_words": "One Te has 3 Si at 2.58 to 2.59 Å and 1 Zn at 2.69 Å, and lies on a site of Si, which in the perfect crystal has 4 neighbours at a mean 2.35 Å. One Zn has 3 Si at 2.34 to 2.45 Å and 1 Te at 2.69 Å, and lies 0.35 Å from a site of Si, which in the perfect crystal has 4 neighbours at a mean 2.35 Å. The largest moments, in μB, are 0.22 on Si and 0.13 on Zn.", "nearest_atoms_Å": ["Te 0.76 -0.76 0.81", "Zn -0.76 0.76 -0.81", "Si 0.82 2.06 -1.94", "Si -2.06 -0.82 -1.94", "Si -2.03 2.03 0.85", "Si -0.70 -2.27 2.30", "Si 2.27 0.70 2.30", "Si 2.27 -2.27 -0.67"]}, "Bader_charges_and_volumes_in_HSE06": "Te -0.70 e and 33.6 Å³; Zn +0.18 e and 17.4 Å³", "elastic_dipole_eV": {"HSE06": [10.1, 10.1, 7.8, -2.0, 2.0, 2.1], "DD-r²SCAN": [9.8, 9.8, 7.4, -2.1, 2.1, 2.0], "r²SCAN": [9.6, 9.6, 7.1, -2.1, 2.1, 1.9]}, "relaxation_volume_Å3": {"HSE06": 15.3, "DD-r²SCAN": 14.6, "r²SCAN": 14.5}, "relaxation_volume_with_the_Fermi_level_at_the_conduction_band_Å3": {"HSE06": 12.4, "DD-r²SCAN": 11.9, "r²SCAN": 11.7}, "slopes_of_the_formation_energy": {"meV_per_%_of_biaxial_strain": {"(0 0 1)": {"HSE06": -144, "DD-r²SCAN": -142, "r²SCAN": -140}, "(0 1 0), (1 0 0)": {"HSE06": -104, "DD-r²SCAN": -100, "r²SCAN": -97}}, "meV_per_%_of_strain_under_uniaxial_stress": {"[1 1 0]": {"HSE06": -90, "DD-r²SCAN": -88, "r²SCAN": -86}, "[1 -1 0]": {"HSE06": -45, "DD-r²SCAN": -45, "r²SCAN": -45}, "[1 0 -1], [0 1 1]": {"HSE06": -28, "DD-r²SCAN": -25, "r²SCAN": -24}, "[1 0 1], [0 1 -1]": {"HSE06": -70, "DD-r²SCAN": -69, "r²SCAN": -67}}}}, {"charge": 0, "net_spin_μB": 0, "structure_in_HSE06": {"point_group_within_0.04_Å": "3m", "in_words": "One Zn has 3 Si at 2.33 Å and 1 Te at 2.68 Å, and lies 0.36 Å from a site of Si, which in the perfect crystal has 4 neighbours at a mean 2.35 Å. One Te has 3 Si at 2.58 Å and 1 Zn at 2.68 Å, and lies on a site of Si, which in the perfect crystal has 4 neighbours at a mean 2.35 Å.", "nearest_atoms_Å": ["Te -0.77 0.78 0.78", "Zn 0.77 -0.78 -0.78", "Si -0.83 -1.97 -1.97", "Si 1.97 0.83 -1.97", "Si 1.97 -1.97 0.83", "Si 0.68 2.28 2.28", "Si -2.28 2.28 -0.68", "Si -2.28 -0.68 2.28"]}, "Bader_charges_and_volumes_in_HSE06": "Zn +0.18 e and 16.8 Å³; Te -0.68 e and 33.2 Å³", "elastic_dipole_eV": {"HSE06": [8.7, 8.7, 8.7, -0.6, 0.6, 0.6], "DD-r²SCAN": [8.4, 8.4, 8.4, -0.5, 0.5, 0.5], "r²SCAN": [8.3, 8.3, 8.3, -0.5, 0.5, 0.5]}, "relaxation_volume_Å3": {"HSE06": 14.2, "DD-r²SCAN": 13.7, "r²SCAN": 13.7}, "slopes_of_the_formation_energy": {"meV_per_%_of_biaxial_strain": {"(0 0 1), (0 1 0), (1 0 0)": {"HSE06": -110, "DD-r²SCAN": -107, "r²SCAN": -105}}, "meV_per_%_of_strain_under_uniaxial_stress": {"[1 1 0], [1 0 1], [0 1 -1]": {"HSE06": -57, "DD-r²SCAN": -56, "r²SCAN": -54}, "[1 -1 0], [1 0 -1], [0 1 1]": {"HSE06": -45, "DD-r²SCAN": -45, "r²SCAN": -44}}}}], "levels": [{"transition": "(+1/0)", "notes": ["In r²SCAN it lies outside the gap."], "above_the_valence_band_eV": {"HSE06": 0.02, "DD-r²SCAN": 0.02, "r²SCAN": -0.11}, "growth_of_its_distance_from_the_valence_band_meV_per_GPa": {"HSE06": -6, "DD-r²SCAN": -6, "r²SCAN": -5}, "growth_of_its_distance_from_the_conduction_band_meV_per_GPa": {"HSE06": -11, "DD-r²SCAN": -11, "r²SCAN": -13}}], "agreement_of_the_methods": "Each of the defect's volumes and slopes has 3 methods. Of the 14 that aren't close to zero, they agree on every sign, and their range is a median 5% of the largest size. They agree on the order of the charges' volumes.", "series_in_HSE06": {"hydrostatic_pressure": {"volume_change_%": [-1.5, 0.0, 1.5], "pressure_GPa": [1.52, 0.0, -1.42], "band_gap_eV": [1.109, 1.136, 1.162], "charge_+1": {"change_in_formation_energy_meV": [141, 0, -140], "the_same_at_the_conduction_band_meV": [114, 0, -114], "mean_distance_from_Te_to_its_3_nearest_Si_Å": [2.57, 2.582, 2.594], "mean_distance_from_Zn_to_its_3_nearest_Si_Å": [2.359, 2.373, 2.387]}, "charge_0": {"change_in_formation_energy_meV": [131, 0, -130], "mean_distance_from_Zn_to_its_3_nearest_Si_Å": [2.32, 2.331, 2.343], "mean_distance_from_Te_to_its_3_nearest_Si_Å": [2.566, 2.578, 2.59]}, "(+1/0)_above_the_valence_band_eV": [0.015, 0.024, 0.034]}, "biaxial_strain_on_(0 0 1)_unless_another_is_named": {"strain_%": [-2.0, -1.0, 0.0, 1.0, 2.0], "stress_GPa": [-3.92, -1.9, 0.0, 1.8, 3.49], "volume_change_per_unit_strain": 1.26, "band_gap_eV": [0.89, 1.015, 1.136, 0.965, 0.799], "rise_of_the_valence_top_beyond_its_mean_slope_meV": [97, 46, 0, 86, 169], "what_spin–orbit_coupling_would_add_to_that_rise_meV": [0, 0, 0, -14, -16], "charge_+1": {"plane": ["(0 1 0)", "(0 1 0)", null, "(0 0 1)", "(0 0 1)"], "change_in_formation_energy_meV": [236, 125, 0, -64, -141], "the_same_at_the_conduction_band_meV": [-10, 4, 0, -235, -478], "mean_distance_from_Te_to_its_3_nearest_Si_Å": [2.562, 2.572, 2.582, 2.592, 2.601], "mean_distance_from_Zn_to_its_3_nearest_Si_Å": [2.347, 2.358, 2.373, 2.383, 2.393]}, "charge_0": {"change_in_formation_energy_meV": [209, 107, 0, -112, -230], "mean_distance_from_Zn_to_its_3_nearest_Si_Å": [2.312, 2.322, 2.331, 2.341, 2.352], "mean_distance_from_Te_to_its_3_nearest_Si_Å": [2.558, 2.568, 2.578, 2.588, 2.598]}, "(+1/0)_above_the_valence_band_eV": [-0.003, 0.006, 0.024, -0.024, -0.065], "notes": ["At -2%, +1% and +2%, (+1/0) lies in the valence band, so the charge +1 isn't stable in the gap there, though the supercell holds it."]}, "uniaxial_stress_along_[1 1 0]_unless_another_is_named": {"strain_%": [-1.0, 0.0, 1.0], "stress_GPa": [-1.76, 0.0, 1.7], "volume_change_per_unit_strain": 0.59, "band_gap_eV": [1.027, 1.136, 1.048], "rise_of_the_valence_top_beyond_its_mean_slope_meV": [74, 0, 40], "what_spin–orbit_coupling_would_add_to_that_rise_meV": [-13, 0, -5], "charge_+1": {"direction": ["[1 0 -1]", null, "[1 1 0]"], "change_in_formation_energy_meV": [75, 0, -50], "the_same_at_the_conduction_band_meV": [-34, 0, -138], "mean_distance_from_Te_to_its_3_nearest_Si_Å": [2.576, 2.582, 2.589], "mean_distance_from_Zn_to_its_3_nearest_Si_Å": [2.361, 2.373, 2.38]}, "charge_0": {"direction": ["[1 -1 0]", null, "[1 1 0]"], "change_in_formation_energy_meV": [43, 0, -58], "mean_distance_from_Zn_to_its_3_nearest_Si_Å": [2.329, 2.331, 2.338], "mean_distance_from_Te_to_its_3_nearest_Si_Å": [2.575, 2.578, 2.584]}, "(+1/0)_above_the_valence_band_eV": [-0.008, 0.024, 0.016], "notes": ["At -1%, (+1/0) lies in the valence band, so the charge +1 isn't stable in the gap there, though the supercell holds it."]}}, "run_times": ["HSE06 relaxation and search for lower states of the perfect supercell, in the DFT code (256 atoms): 30 s on one H200.", "HSE06 relaxation and search for lower states, in the DFT code, 2 runs (256 atoms): 49 to 94 s each on one H100.", "HSE06 relaxations and searches for lower states under strain of the perfect supercell, in the DFT code, 3 runs (256 atoms): 59 to 105 s each on one H100.", "HSE06 relaxations and searches for lower states under strain of the perfect supercell, in the DFT code, 3 runs (256 atoms): 56 to 65 s each on one H200.", "HSE06 relaxations and searches for lower states under strain, in the DFT code, 2 runs (256 atoms): 299 to 311 s each on one H100.", "DD-r²SCAN relaxation and search for lower states of the perfect supercell, in the DFT code (256 atoms): 47 s on one H200.", "DD-r²SCAN relaxation and search for lower states, in the DFT code, 2 runs (256 atoms): 62 to 70 s each on one H100.", "r²SCAN relaxation and search for lower states of the perfect supercell, in the DFT code (256 atoms): 158 s on 16 vCPUs (AMD EPYC).", "r²SCAN relaxation and search for lower states, in the DFT code, 2 runs (256 atoms): 281 to 569 s each on 16 vCPUs (AMD EPYC 9755)."]}